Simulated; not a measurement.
{"formula": "Ba9SrTi10O30", "space_group": "P4", "property": "the electronic and static permittivities, Born charges and optical vibrations at Γ", "method": {"name": "the dielectric response, starting from the crystal as relaxed in revPBE", "program": "our DFT code", "run_in": "revPBE", "as_run": ["Our DFT code calculated the response to a field and the vibrations at Γ by perturbation theory in revPBE, for the relaxed crystal."], "by_quantity": ["birefringence: revPBE, of the electrons alone, at long wavelengths; in size", "refractive index: revPBE, of the electrons alone, at long wavelengths"], "in_general": "Perturbation theory gives the electronic permittivity and, except in most magnets, the Born charges. Where it can't take the ground state's functional, another stands in. Harmonic vibrations give the ions' part. Against measurements, r²SCAN's electronic permittivity was typically 5% off (HSE06's 2%), at worst 31% high or 66% low, and the top frequency 3%. Across 120 crystals, r²SCAN's static permittivity was typically 4% off below 20, and 21% above. Our DFT code gives the electrons' response and force constants. A repeat uses VASP. Our own scripts take slopes where runs give only forces or Berry phases, impose symmetry and sum rules, find the modes, and apply Gonze and Lee's formulas.", "caveats": ["But for a few atoms, the crystal's cell is nearly 10 copies of a smaller one. The smaller cell's bands and phonon branches are folded into this one's zone, so a gap may be direct, or a state or mode lie at Γ, only by that folding.", "The real crystal has Ba and Sr at random. This is an ordered model of it, in a supercell of ten formula units."]}, "notes": ["Our DFT code calculated the response to a field and the vibrations at Γ by perturbation theory in revPBE, for the relaxed crystal.", "But for a few atoms, the crystal's cell is nearly 10 copies of a smaller one. The smaller cell's bands and phonon branches are folded into this one's zone, so a gap may be direct, or a state or mode lie at Γ, only by that folding."], "caution": "Some of these results are doubtful; see the notes after them.", "structure": {"cell": {"a": 8.9, "c": 8.702}, "sites": [["Ba", "1a", 0, 0, 0], ["Ba", "4d", 0.1999, 0.4008, -0.0025], ["Ba", "4d", 0.1993, 0.4002, 0.5001], ["Sr", "1a", 0, 0, 0.4779], ["Ti", "1b", 0.5, 0.5, 0.2435], ["Ti", "1b", 0.5, 0.5, 0.7397], ["Ti", "4d", 0.1004, 0.7001, 0.2438], ["Ti", "4d", 0.0987, 0.7032, 0.7398], ["O", "1b", 0.5, 0.5, 0.0367], ["O", "1b", 0.5, 0.5, 0.5334], ["O", "2c", 0, 0.5, 0.2745], ["O", "2c", 0, 0.5, 0.766], ["O", "4d", 0.0989, 0.1979, 0.2742], ["O", "4d", 0.0995, 0.2001, 0.7743], ["O", "4d", 0.0999, 0.6994, 0.0373], ["O", "4d", 0.0978, 0.7089, 0.5336], ["O", "4d", 0.3002, 0.6009, 0.273], ["O", "4d", 0.3, 0.6012, 0.7688]], "relaxed_in": "revPBE", "starting_structure": "a guess, made by putting Sr on some of the Ba sites of a supercell of BaTiO3"}, "values": {"electronic_permittivity": 5.53, "static_permittivity": null, "refractive_index": 2.352, "birefringence": 0.231, "lowest_optical_vibration_at_Γ_in_cm⁻¹": -111, "highest_vibration_at_Γ_without_the_longitudinal_shift_in_cm⁻¹": 779, "highest_vibration_at_Γ_with_the_longitudinal_shift_in_cm⁻¹": 780}, "notes_on_the_results": {"notes": ["Electronic permittivity ε∞, with the ions held: 5.89 in the plane of a and b and 4.82 along c, with a mean of 5.53. Well below the gap and above the vibrations, the mean gives a refractive index of 2.352, and the birefringence is 0.231, with the lower index for a field along c.", "Born charges in e, as means over directions, with their range over an element's sites: Ba +2.78 to +2.80, Sr +2.61, Ti +5.84 to +5.92, O −3.12 to −2.43.", "The static permittivity is too unsure to count as a result. A vibration at Γ is imaginary, at 111i cm⁻¹, so in revPBE the crystal would distort, unless zero-point motion or heat holds it. The ions' response holds only at a minimum. From the electrons and the real vibrations alone, the static permittivity would be 10.5 in the plane of a and b and 19.9 along c, with a mean of 13.7.", "Optical vibrations at Γ, without the longitudinal shift, run from 111i to 779 cm⁻¹, and number 147. Other imaginary ones lie at 103i cm⁻¹. The lowest one's kinetic energy is 49% O and 49% Ti, and the highest one's 75% O and 25% Ti. With the field that a long polar wave brings, the highest frequency in any direction is 780 cm⁻¹.", "By site, the lowest vibration's kinetic energy is 40% Ti4, 21% O10, 16% O6 and 11% O4."], "on_the_method": {"caveats": ["The static permittivity is too unsure to count as a result. A vibration at Γ is imaginary, at 111i cm⁻¹, so in revPBE the crystal would distort, unless zero-point motion or heat holds it.", "Other imaginary ones lie at 103i cm⁻¹."]}}, "run_times": {"this_calculation": ["Our DFT code, revPBE DFPT Γ-point phonons, permittivity and Born charges with their ground state (50 atoms, 3×3×3 k-mesh, 4×4×4 k-mesh for the field's response in a reduced basis): 61 min on 16 vCPUs (AMD EPYC)."]}}